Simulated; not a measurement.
{"formula": "Fr6I5Cl", "space_group": "C2/m", "property": "Bader charges", "method": {"name": "r²SCAN+rVV10, with Bader's analysis of the density", "program": "our DFT code", "known_error": "In our tests on over 100 crystals, our DFT code's and VASP's mean charges of an element differed by 0.01 e in the median, and by about 0.3 e at most, in perchlorates, where our DFT code's match a calculation with all the electrons."}, "notes": ["A Bader charge is not an oxidation state: in a salt it's usually smaller, and in an alloy it also counts how the atoms share the space.", "Our own script averages the atoms' charges, and gives any maximum of the density on a bond between two like atoms of a non-metal or metalloid to those atoms.", "The values leave out spin–orbit coupling.", "The remaining notes are on the crystal's structure and ground state.", "Nearly all the compounds of Fr from which the hull is built are copies of like elements' compounds, so a missing competing phase is likelier than usual.", "The gap of a halide in r²SCAN+rVV10 is typically 25 to 35% too narrow, by our tests.", "With spin–orbit coupling a gap in r²SCAN+rVV10 is usually too narrow, so it needn't be nearer the real one than the gap without."], "structure": {"cell": {"a": 9.423, "b": 16.322, "c": 9.414, "beta": 109.61}, "sites": [["Fr", "4i", 0.2693, 0, 0.7446], ["Fr", "8j", 0.2349, 0.3429, 0.7367], ["I", "2a", 0, 0, 0], ["I", "4g", 0, 0.3241, 0], ["I", "4h", 0, 0.164, 0.5], ["Cl", "2d", 0, 0.5, 0.5]], "relaxed_in": "r²SCAN+rVV10", "starting_structure": "a guess, made by putting other elements into another crystal's structure, with its cell estimated from like compounds, by learned potentials and a fit to DFT's volumes"}, "values": {"mean_charges_e": {"Fr": 0.83, "I": -0.82, "Cl": -0.87}, "mean_basin_volumes_Å3": {"Fr": 47.4, "I": 63.3, "Cl": 42.4}}, "ground_state": {"method": "r²SCAN+rVV10", "program": "our DFT code", "energy_above_hull_meV_per_atom": 64, "magnetic_order": "none"}, "notes_on_the_results": {"notes": ["The basins leave out 6% of the cell, where the density is under 0.001 electrons per bohr³."]}, "run_times": {"this_property": ["Our DFT code, r²SCAN+rVV10 single point with Bader charges (12 atoms, 4×4×4 k-mesh): 35 s on 16 vCPUs (Intel Xeon)."]}}